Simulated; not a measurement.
{"series": "Core-level shifts of the host's atoms around an interstitial guest next to C on a site of Si in 4H-SiC", "what_changes": "the guest and the charge, and with them at times the shape or the kind of site", "about": "These values are gathered from the members' own records, and the series may have further members that aren't given here. A pair of members is compared in the methods that have both. The methods disagree on it if two put it in opposite orders, each by more than any stated margin, and it's otherwise too close to tell if one is within that margin. Signs are counted likewise. A percentage is null where the mean size is within the margin. Agreement between methods doesn't show that they're right.", "quantities": [{"quantity": "the C 1s shift of any C that is bonded to H, or else of the defect's own C, or else of the one whose bonds it changes most, or if our count of bonds finds none, of the one within 5.5 Å that has the largest initial-state shift, against its own site in the perfect crystal (or, if it's on none, the mean of the sites), in eV", "methods_and_checks": ["Each is a ΔSCF shift in VASP, with a whole core hole, on r²SCAN's structure in a cell of 160 sites, and is positive for a higher binding energy. A small v is a vacancy. This method missed its lab check: r²SCAN's shifts of hosts' atoms were a mean 56% off those measured for the same bonds at surfaces, at interfaces and in films, mostly too large at charged defects and too small at neutral ones, and its shifts of guests were 89% off. That of Si–H in silicon had the wrong sign, and no metal's line was checked."], "members": [{"member": "C_Si–H_i(+1)", "note": "The C is on or near a site of its own, 1.1 Å from the nearest part of the defect, and has 1 H at 1.09 Å and 3 Si at 1.85 to 1.86 Å. The site of Si that holds C is of kind 1 of 2, which has 4 C at 1.88 to 1.89 Å in the perfect crystal.", "r²SCAN": 0.15, "HSE06": 0.15, "PBEsol": 0.08}, {"member": "C_Si–H_i(-1)", "note": "The C is part of the defect itself, on no site of C's own or sharing one, and has 1 H at 1.11 Å and 3 C at 1.62 to 1.63 Å. The site of Si that holds C is of kind 1 of 2, which has 4 C at 1.88 to 1.89 Å in the perfect crystal. Another C shifts the other way, by -2.21 eV in r²SCAN.", "r²SCAN": 1.14, "HSE06": 1.12, "PBEsol": 1.08}, {"member": "C_Si–O_i(0)", "note": "The C is part of the defect itself, on no site of C's own or sharing one, and has 4 C at 1.56 to 1.70 Å. The site of Si that holds C is of kind 1 of 2, which has 4 C at 1.88 to 1.89 Å in the perfect crystal. The site of C that holds C and O is of kind 1 of 2, which has 4 Si at 1.88 to 1.90 Å in the perfect crystal.", "r²SCAN": 3.12, "HSE06": 3.18, "PBEsol": 2.98}], "agreement": {"margin": 0.1, "all methods": {"on_each_member's_sign": {"agree": 2, "disagree": 0, "too_close_to_tell": 1}, "on_each_pair's_order": {"agree": 3, "disagree": 0}}, "HSE06 against r²SCAN": {"on_each_member's_sign": {"agree": 3, "disagree": 0}, "on_each_pair's_order": {"agree": 3, "disagree": 0}, "mean_difference": 0.0133, "mean_absolute_difference_as_percent_of_the_mean_size": 1.8, "mean_absolute_difference_in_changes_between_members_as_percent_of_their_mean_size": 2.7}, "PBEsol against r²SCAN": {"on_each_member's_sign": {"agree": 2, "disagree": 0, "too_close_to_tell": 1}, "on_each_pair's_order": {"agree": 3, "disagree": 0}, "mean_difference": -0.09, "mean_absolute_difference_as_percent_of_the_mean_size": 6.1, "mean_absolute_difference_in_changes_between_members_as_percent_of_their_mean_size": 2.7}}}, {"quantity": "the Si 2p shift of the defect's own Si, or else of the one whose bonds it changes most, or if our count of bonds finds none, of the one within 5.5 Å that has the largest initial-state shift, against its own site in the perfect crystal (or, if it's on none, the mean of the sites), in eV", "methods_and_checks": ["Each is a ΔSCF shift in VASP, with a whole core hole, on r²SCAN's structure in a cell of 160 sites, and is positive for a higher binding energy. A small v is a vacancy. This method missed its lab check: r²SCAN's shifts of hosts' atoms were a mean 56% off those measured for the same bonds at surfaces, at interfaces and in films, mostly too large at charged defects and too small at neutral ones, and its shifts of guests were 89% off. That of Si–H in silicon had the wrong sign, and no metal's line was checked. In our tests on a few gas molecules, the frozen core of this PAW file for Si made Si 2p shifts about 10% larger than all-electron ΔSCF's in PySCF with bonds to F or Cl, and about 20% with bonds to O."], "members": [{"member": "C_Si–H_i(+1)", "note": "The Si is on or near a site of its own, 3.1 Å from the nearest part of the defect, and has 4 C at 1.87 to 1.98 Å. It was chosen for its initial-state shift. The site of Si that holds C is of kind 1 of 2, which has 4 C at 1.88 to 1.89 Å in the perfect crystal.", "r²SCAN": 0.55, "HSE06": 0.57, "PBEsol": 0.54}, {"member": "C_Si–H_i(-1)", "note": "The Si is on or near a site of its own, 2.6 Å from the nearest part of the defect, and has 4 C at 1.78 to 1.92 Å. It was chosen for its initial-state shift. The site of Si that holds C is of kind 1 of 2, which has 4 C at 1.88 to 1.89 Å in the perfect crystal.", "r²SCAN": -0.96, "HSE06": -0.97, "PBEsol": -0.91}, {"member": "C_Si–O_i(0)", "note": "The Si is on or near a site of its own, 1.6 Å from the nearest part of the defect, and has 1 O at 1.61 Å and 3 C at 1.84 to 1.85 Å. The site of Si that holds C is of kind 1 of 2, which has 4 C at 1.88 to 1.89 Å in the perfect crystal. The site of C that holds C and O is of kind 1 of 2, which has 4 Si at 1.88 to 1.90 Å in the perfect crystal. Another Si's initial-state shift in r²SCAN is the other way, -0.19 eV against this one's +0.09.", "r²SCAN": 0.25, "HSE06": 0.24, "PBEsol": 0.22}], "agreement": {"margin": 0.1, "all methods": {"on_each_member's_sign": {"agree": 3, "disagree": 0}, "on_each_pair's_order": {"agree": 3, "disagree": 0}}, "HSE06 against r²SCAN": {"on_each_member's_sign": {"agree": 3, "disagree": 0}, "on_each_pair's_order": {"agree": 3, "disagree": 0}, "mean_difference": 0.0, "mean_absolute_difference_as_percent_of_the_mean_size": 2.3, "mean_absolute_difference_in_changes_between_members_as_percent_of_their_mean_size": 2.0}, "PBEsol against r²SCAN": {"on_each_member's_sign": {"agree": 3, "disagree": 0}, "on_each_pair's_order": {"agree": 3, "disagree": 0}, "mean_difference": 0.00333, "mean_absolute_difference_as_percent_of_the_mean_size": 5.1, "mean_absolute_difference_in_changes_between_members_as_percent_of_their_mean_size": 5.3}}}]}